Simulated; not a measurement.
{"title": "Diffusion of Cu through Pd₂Si, as an interstitial", "series": ["Cu in silicides, between the sites", "Guests in Pd₂Si, between the sites"], "method": "Plane-wave PAW DFT in our DFT code, in a neutral periodic cell of the ideal crystal, of fixed size, at 0 K, with no zero-point energy or spin–orbit coupling. The learned potential PET-OMat-S 1.0 proposed starting structures, and gives none of the values. r²SCAN relaxed them with quicker settings: a 2×2×2 k-mesh, a smearing of 0.2 eV, coarser grids, larger cores for a host's late metals, and plane waves that fade out around 390 eV. r²SCAN's energies are single points at those structures, on a 6×6×5 mesh (interpolated from a coarser one) with that cutoff at 450 eV and a search for lower electronic and magnetic states, and are extrapolated from a smearing of 0.1 eV to none. PBEsol, RPBE and optB86b-vdW gave single points on the coarse mesh, with spin only where r²SCAN has moments and with those structures stretched to each one's own lattice, and take r²SCAN's correction for the mesh.", "search": "Since a low form had been set aside, a wider search let a displaced atom go about 5.5 Å from the guest, in place of 4.7. That one is kept. In it the potential found 13 forms and tried 71 paths between them. Over all the searches, r²SCAN made 42 relaxations, screened the saddles that could matter by single points, and made 35 climbing-image elastic bands, from bent starts. No saddle's vibrations were calculated. The search lets the guest push out a host atom that stays near, but adds no other defect to the ideal crystal. This is diffusion through the perfect lattice, while in a real film grain boundaries are often much faster.", "definitions": "The migration barrier is the highest saddle of the lowest path found on which the guest can travel without end, over the defect's lowest form. The highest saddle over the guest's own element is the solution energy plus the barrier. The guest comes from face-centred cubic Cu. A relaxation volume is by how much the defect would swell the crystal at a fixed shape (which the bulk modulus also assumes), and directions are on the conventional cell's three axes.", "known_errors": "Interstitials' barriers in compounds haven't been checked against measurements. In tests, a final mesh 1.6 times as dense moved 9 barriers by 0.01 eV on average (0.4% of their size, and 0.03 eV at most), and 21 vacancies' formation energies by 0.03 eV on average (1.4% of their size, and 0.13 eV at most). Cells of twice the size moved 14 barriers by 0.09 eV on average (3.0% of their size, and 0.39 eV at most), and 12 vacancies' formation energies by 0.07 eV on average (2.3% of their size, and 0.29 eV at most). VASP in our DFT code's place moved 7 barriers by 0.01 eV on average (0.3% of their size, and 0.02 eV at most), and 4 vacancies' formation energies by 0.01 eV on average (0.3% of their size, and 0.02 eV at most). The search can miss a lower path or form. Of 53 routes that a test searched again, twice as hard and with other potentials, 4 ended with a saddle or a resting form over 0.1 eV lower, and 2 with one that much higher, by up to 23% of the barrier. ", "doubts": ["Some of these results are doubtful; see the notes after them."], "host": {"name": "Pd₂Si", "structure": "Fe₂P type", "space_group": "P-62m (189)", "r²SCAN lattice constants, Å": [6.468, 6.468, 3.505], "r²SCAN bulk modulus, GPa": 194, "supercell": "108 sites, at least 11.2 Å from their images", "formation energy, eV per atom": {"r²SCAN": -0.69, "PBEsol": -0.76, "RPBE": -0.66, "optB86b-vdW": -0.67}, "r²SCAN mean Bader charges, e": {"Pd": -0.38, "Si": 0.77}, "r²SCAN chemical potentials, in eV from the pure elements'": {"Pd-rich": {"Pd": 0.0, "Si": -2.08}, "Si-rich": {"Pd": -1.04, "Si": 0.0}}}, "values": {"migration barrier, eV": {"PBEsol": 2.08, "RPBE": 1.64, "optB86b-vdW": 1.88}, "solution energy, eV": {"r²SCAN": 0.3, "PBEsol": 0.45, "RPBE": 0.27, "optB86b-vdW": 0.39}, "highest saddle over the guest's own element, eV": {"PBEsol": 2.53, "RPBE": 1.91, "optB86b-vdW": 2.26}, "directions": "That barrier is for travel within the (0 0 1) plane or any equivalent.", "migration barrier in all three dimensions, eV": {"r²SCAN": 2.99, "PBEsol": 3.16, "RPBE": 2.83, "optB86b-vdW": 2.99}}, "rates": {"about": "Each is log₁₀ of a rate in s⁻¹, as ν exp(−E/kT) with that functional's energy. ν is 2.3 THz, the frequency in a sine-shaped well of the limiting hop's r²SCAN height, length and mass. That leaves out the entropy and the number of equivalent hops, which can add two or more decades, and an error of 0.1 eV is 0.75 decades at 400 °C.", "one interstitial's passages over the highest saddle": {"100 °C": {"r²SCAN": -12.9, "PBEsol": -15.7, "RPBE": -9.8, "optB86b-vdW": -13.0}, "400 °C": {"r²SCAN": -1.6, "PBEsol": -3.2, "RPBE": 0.1, "optB86b-vdW": -1.7}, "800 °C": {"r²SCAN": 3.6, "PBEsol": 2.6, "RPBE": 4.7, "optB86b-vdW": 3.6}}}, "the lowest form, in r²SCAN": {"form": "The guest lies off the sites, 1.75 Å from the nearest.", "guest's nearest atoms' distances, Å": {"Si": [2.39, 2.39], "Pd": [2.48, 2.48, 2.48, 2.89, 2.89, 2.89, 2.89, 2.89, 2.9]}, "guest's Bader charge, e": 0.04, "guest's Bader volume, Å³": 11.6, "guest's moment, μB": 0.0, "relaxation volume, Å³": 13.4}, "the highest saddle, in r²SCAN": {"on a hop in which": "the guest moves 3.0 Å, an atom of Pd moves 2.56 Å and an atom of Pd moves 2.11 Å", "guest's nearest atoms' distances, Å": {"Si": [2.39, 2.42], "Pd": [2.66, 2.67, 2.67, 2.68, 2.71, 2.73, 2.76]}, "guest's Bader charge, e": 0.12, "guest's Bader volume, Å³": 12.3, "guest's moment, μB": 0.0, "relaxation volume, Å³": 24.1}, "path": {"about": "Energies here are r²SCAN's with the quicker settings, over form A, which is the lowest with the final ones. These hops can be repeated without end, and each round advances the guest by 3.23 Å along [0 1 0] on average.", "forms": {"A": {"energy, eV": 0.0, "form": "The guest lies off the sites, 1.75 Å from the nearest."}, "B": {"energy, eV": 0.67, "form": "The guest is on a site of Pd, 0.11 Å from its centre. Empty or shared site: Pd (5.9 Å from the guest). An atom of Pd (4.6 Å from the guest) lies off the sites, 2.39 Å from an atom of Si. An atom of Pd (5.3 Å from the guest) lies off the sites, 2.36 Å from an atom of Si."}, "C": {"energy, eV": 1.05, "form": "The guest is on a site of Pd, 0.1 Å from its centre. An atom of Pd (2.8 Å from the guest) lies off the sites, 2.36 Å from an atom of Si."}}, "hops": [{"from": "A", "to": "B", "in which": "the guest moves 3.0 Å, an atom of Pd moves 2.56 Å and an atom of Pd moves 2.11 Å", "top, eV": 1.96}, {"from": "B", "to": "C", "in which": "an atom of Pd moves 1.39 Å and an atom of Pd moves 1.39 Å", "top, eV": 1.14}, {"from": "C", "to": "C", "in which": "an atom of Pd moves 1.45 Å and an atom of Pd moves 1.45 Å", "top, eV": 1.35}, {"from": "C", "to": "B", "in which": "an atom of Pd moves 1.39 Å and an atom of Pd moves 1.39 Å", "top, eV": 1.14}, {"from": "B", "to": "A", "in which": "the guest moves 3.0 Å, an atom of Pd moves 2.56 Å and an atom of Pd moves 2.11 Å", "top, eV": 1.96}]}, "notes_on_the_results": {"doubts": ["With the highest saddle the whole cell distorts (its far half by 0.26 Å), so that energy may depend much on the cell's size."]}, "run_times": ["r²SCAN relaxation of the perfect supercell, in our DFT code (108 atoms): 83 s on 16 vCPUs (AMD EPYC).", "r²SCAN single points at the full cutoff, on the fine mesh with a search for lower electronic states, and on the coarse mesh, in our DFT code, 4 runs (108 to 109 atoms): 28 to 33 s each on one H100.", "single points in PBEsol, RPBE, optB86b-vdW, in our DFT code, 2 runs (108 to 109 atoms): 11 to 29 s each on one H100.", "relaxations of a reference crystal or molecule in each functional, in our DFT code, 8 runs (1 to 9 atoms): 6 to 83 s each on 8 vCPUs (AMD EPYC, Intel Xeon).", "a search for forms and paths with the learned potential PET-OMat-S 1.0, which only proposes structures, 2 runs (109 atoms): 863 to 890 s each on 8 vCPUs (AMD EPYC, Intel Xeon).", "a stretch of the search for the lowest path, which is many r²SCAN relaxations and elastic bands, in our DFT code, 2 runs (109 atoms): 457 to 667 s each on one H100."]}